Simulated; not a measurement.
{"material": "Fm-3m LaS(100) on Fm-3m CdO(100)", "family": "metals on semiconductors and insulators", "design": {"substrate": "CdO", "film": "LaS", "fit": 1}, "method": "One abrupt interface between two stoichiometric slabs in vacuum, at 0 K, with the film strained to the substrate. Indices are on the axes of each space group's standard setting. Each crystal was relaxed beforehand in r²SCAN+rVV10 in VASP. The learned potential PET-MAD ranked its faces and endings, and with D3 chose the arrangement, and but for magnetic metals and some other magnets set the film's thinning and inner displacements and each slab's far face, which DFT holds as they are. r²SCAN+rVV10 in our DFT code (PAW, 480 eV, dipole correction) relaxed up to 6 Å on each side of the interface, and the same atoms of each slab alone, for up to three pairs of endings. The values are those of the pair with the highest work of separation less the cost of its two cuts, which is the potential's less what the bare slabs gain in DFT. Band edges are those of the unstrained bulk crystals in HSE06, plus any spin–orbit shift from r²SCAN in VASP, lined up by the atoms' potentials in each slab's middle, and followed to the interface along any field there.", "check_against_measurements": {"summary": "The barriers were compared with published measurements on 249 pairs, whatever face was measured and with a pair's two barriers related by its measured gap, and were 0.45 eV off for electrons and 0.53 for holes (root mean square), with the largest misses on wide gaps. Their differences between two substrates under one metal beat predicting none, though for electrons only narrowly without the gaps of over 5 eV, but those between two metals on one substrate didn't: they were 0.44 eV off against 0.38, though 70% of those measured at 0.2 eV or more had the right sign. The works were compared with those of 62 pairs, mostly from liquid drops on ceramics or glass and then raised by 28% (the median by which the solid metals' calculated surface energies exceed their liquids' measured surface tensions), and were 0.76 J/m² too high on average, most of all on nitrides, SiC and diamond, and their differences were worse than predicting none (1.04 against 0.54 J/m²). The dipole is unchecked. Where two metals' barriers were calculated to differ by 0.65 eV or more, the measured difference was typically a third of that, so a ranking of metals is the calculation's, and may not hold in real contacts. The 25 electron barriers that were calculated at 0.6 eV or less, with 1.5 eV or more for holes, were 0.5 eV too low on average. About a fifth of the library was added after this comparison: most of its magnets, ordered alloys and semimetals, every crystal of over 24 atoms, and those with Pr, Nd or a noble gas. Eleven electron barriers with those metals, seven of them Cr's, were then 0.77 eV off, or 0.43 without Cr on BN, which was 2.2 eV too low. Three more were stopped unfinished.", "properties": {"electron barrier": {"bar": "missed, with an error in a change of substrate of 0.63 eV, against a bar of 0.40 and 1.31 for predicting no change", "least_change_taken_as_resolved": "0.65 eV"}, "hole barrier": {"bar": "missed, with an error in a change of substrate of 0.80 eV, against a bar of 0.40 and 1.71 for predicting no change", "least_change_taken_as_resolved": "0.8 eV"}}, "failed": {"a barrier's change between two metals on one substrate": "an error of 0.44 eV, against a bar of 0.40 and 0.38 for predicting no change", "work of separation": "an error in a change of 1.04 J/m², against a bar of 0.45 and 0.54 for predicting no change"}}, "warnings": ["Nothing tests how far the two crystals would react in time, or whether this interface could be grown. Other faces, endings or oxygen contents can give very different values."], "caution": "Some of these results are doubtful; see the notes after them.", "substrate": {"formula": "CdO", "space_group": "Fm-3m", "lattice_lengths_A": [4.706, 4.706, 4.706], "face": "(100)", "cells_in_the_ending": 1, "outer_planes_before_relaxing": "CdO, CdO at 2.4 Å", "on_the_relaxed_bare_face": "each element's outermost atom lies at a depth of 0.0 Å for O and 0.0 Å for Cd", "hse06_gap_eV": 0.88, "r2scan_rvv10_gap_without_spin_orbit_coupling_eV": 0.06, "spin_orbit_coupling_included": true, "bare_ionisation_energy_eV": 5.72, "bare_electron_affinity_eV": 4.84}, "film": {"formula": "LaS", "space_group": "Fm-3m", "lattice_lengths_A": [5.866, 5.866, 5.866], "face": "(100)", "cells_in_the_ending": 1, "outer_planes_before_relaxing": "LaS, LaS at 2.9 Å", "on_the_relaxed_bare_face": "each element's outermost atom lies at a depth of 0.0 Å for S and 0.2 Å for La", "note": "The lattice lengths are the unstrained crystal's, and the bare levels the strained film's.", "bare_work_function_eV": 2.0}, "fit": "5 cells of LaS(100) on 8 of CdO(100), with [031] along [001], in 88.6 Å² and 200 atoms; the film is strained by +1.5% and +1.5% in the plane and −0.4% along its normal", "values": {"electron_barrier_eV": -1.17, "hole_barrier_eV": 2.05, "work_of_separation_J_per_m2": 1.95, "shortest_distance_across_A": 2.16, "interface_dipole_eV": -1.67}, "standard_errors": {"electron_barrier_eV": 1.17, "hole_barrier_eV": 1.17, "interface_dipole_eV": 1.17}, "definitions": {"electron_barrier_eV": "The substrate's conduction edge less the Fermi level.", "hole_barrier_eV": "The Fermi level less the substrate's valence edge.", "work_of_separation_J_per_m2": "The energy to part the interface into two relaxed slabs, with the film still strained.", "shortest_distance_across_A": "The shortest distance between an atom of the substrate and one of the film.", "interface_dipole_eV": "How far joining raises the film's levels against the substrate's, from where a common vacuum level puts them.", "standard_errors": "Rough allowances for tied endings, a field in a slab, charge in r²SCAN's bands or a semimetal's gap on the k-mesh. They aren't statistical, and leave out the method's own error."}, "search": ["the learned potential PET-MAD, with D3's dispersion, relaxed 32 placings, and has a work of separation of 1.89 J/m² for this one", "CdO ends, before relaxing and in one cell of its face, in CdO, CdO at 2.4 Å", "LaS ends, before relaxing and in one cell of its face, in LaS, LaS at 2.9 Å"], "other_endings": [], "bonding": "shortest distance across 2.16 Å (La–O, the film's atom first); contacts within 1.17 times their covalent radii and 0.7 Å of both atoms' shortest: La–O 12.4 per nm² at 2.16–2.75 Å", "structure": {"cell_A": [[6.655, 6.655, 0.0], [-6.655, 6.655, 0.0], [0.0, 0.0, 48.0]], "symbols": "Cd O Cd O Cd O Cd O Cd O Cd O Cd O Cd O Cd O Cd O Cd O Cd O Cd O Cd O Cd O Cd O Cd O Cd O Cd O Cd O Cd O Cd O Cd O Cd O Cd O Cd O Cd O Cd O Cd O Cd O Cd O Cd O Cd O Cd O Cd O Cd O Cd O Cd O Cd O Cd O Cd O Cd O Cd O Cd O Cd O Cd O Cd O Cd O Cd O Cd O Cd O Cd O Cd O Cd O Cd O Cd O Cd O Cd O Cd O Cd O Cd O Cd O Cd O Cd O Cd O Cd O Cd O Cd O Cd O Cd O Cd O Cd O Cd O Cd O Cd O Cd O Cd O Cd O Cd O Cd O La S La S La S La S La S La S La S La S La S La S La S La S La S La S La S La S La S La S La S La S", "substrate_atoms": 160, "positions_from_the_learned_potential_A": [[-1.66, 4.99, 7.22], [3.33, 9.98, 7.21], [3.32, 9.98, 9.54], [-1.67, 4.99, 9.55], [-1.66, 4.99, 11.88], [-3.33, 3.33, 11.88], [-3.33, 3.33, 14.24], [-1.66, 4.99, 14.24], [-1.66, 4.99, 16.59], [-3.33, 3.33, 16.59], [-3.33, 3.33, 18.94], [-1.66, 4.99, 18.94], [-1.66, 4.99, 21.29], [-3.33, 3.33, 21.29], [-3.33, 3.33, 23.65], [-1.66, 4.99, 23.65], [-1.72, 4.99, 26.11], [3.23, 9.95, 25.97], [3.05, 9.53, 28.31], [-2.14, 4.57, 28.42], [-1.66, 8.32, 7.22], [-3.33, 6.65, 7.21], [-3.33, 6.65, 9.54], [-1.67, 8.32, 9.55], [-1.66, 8.32, 11.88], [-3.33, 6.65, 11.88], [-3.33, 6.65, 14.24], [-1.66, 8.32, 14.24], [-1.66, 8.32, 16.59], [-3.33, 6.65, 16.59], [-3.33, 6.65, 18.94], [-1.66, 8.32, 18.94], [-1.66, 8.32, 21.29], [-3.33, 6.65, 21.29], [-3.33, 6.65, 23.65], [-1.66, 8.32, 23.65], [-1.6, 8.32, 25.97], [-3.31, 6.72, 26.25], [-3.31, 7.02, 28.46], [-1.43, 7.28, 29.74], [-4.99, 8.32, 7.22], [-0.0, 13.31, 7.21], [6.65, 6.65, 9.54], [1.66, 1.66, 9.55], [1.66, 1.66, 11.88], [0.0, 0.0, 11.88], [0.0, 0.0, 14.24], [1.66, 1.66, 14.24], [1.66, 1.66, 16.59], [0.0, 0.0, 16.59], [0.0, 0.0, 18.94], [1.66, 1.66, 18.94], [1.66, 1.66, 21.29], [0.0, 0.0, 21.29], [0.0, 0.0, 23.65], [1.66, 1.66, 23.65], [1.69, 1.71, 25.89], [-6.54, 6.62, 26.04], [0.31, 0.46, 28.19], [1.72, 2.06, 29.05], [1.66, 4.99, 7.22], [-0.0, 3.33, 7.21], [-0.0, 3.33, 9.54], [1.66, 4.99, 9.55], [1.66, 4.99, 11.88], [0.0, 3.33, 11.88], [0.0, 3.33, 14.24], [1.66, 4.99, 14.24], [1.66, 4.99, 16.59], [0.0, 3.33, 16.59], [0.0, 3.33, 18.94], [1.66, 4.99, 18.94], [1.66, 4.99, 21.29], [0.0, 3.33, 21.29], [0.0, 3.33, 23.65], [1.66, 4.99, 23.65], [1.66, 5.01, 25.94], [0.06, 3.39, 26.06], [-0.27, 3.28, 28.27], [0.39, 4.74, 29.72], [1.66, 8.32, 7.22], [-0.0, 6.65, 7.21], [-0.0, 6.65, 9.54], [1.66, 8.32, 9.55], [1.66, 8.32, 11.88], [0.0, 6.65, 11.88], [0.0, 6.65, 14.24], [1.66, 8.32, 14.24], [1.66, 8.32, 16.59], [0.0, 6.65, 16.59], [0.0, 6.65, 18.94], [1.66, 8.32, 18.94], [1.66, 8.32, 21.29], [0.0, 6.65, 21.29], [0.0, 6.65, 23.65], [1.66, 8.32, 23.65], [1.63, 8.29, 25.95], [0.03, 6.69, 26.43], [0.5, 6.77, 28.66], [2.47, 7.29, 29.59], [1.66, 11.64, 7.22], [-0.0, 9.98, 7.21], [-0.0, 9.98, 9.54], [1.66, 11.64, 9.55], [1.66, 11.65, 11.88], [-0.0, 9.98, 11.88], [-0.0, 9.98, 14.24], [1.66, 11.65, 14.24], [1.66, 11.65, 16.59], [-0.0, 9.98, 16.59], [-0.0, 9.98, 18.94], [1.66, 11.65, 18.94], [1.66, 11.65, 21.29], [-0.0, 9.98, 21.29], [-0.0, 9.98, 23.65], [1.66, 11.65, 23.65], [-4.95, 4.98, 25.92], [-0.06, 10.04, 26.05], [0.32, 10.23, 28.45], [-4.15, 5.72, 30.01], [-1.66, 11.64, 7.22], [-3.33, 9.98, 7.21], [3.32, 3.33, 9.54], [4.99, 4.99, 9.55], [-1.66, 11.65, 11.88], [3.33, 3.33, 11.88], [3.33, 3.33, 14.24], [-1.66, 11.65, 14.24], [-1.66, 11.65, 16.59], [3.33, 3.33, 16.59], [3.33, 3.33, 18.94], [-1.66, 11.65, 18.94], [-1.66, 11.65, 21.29], [3.33, 3.33, 21.29], [3.33, 3.33, 23.65], [-1.66, 11.65, 23.65], [-1.65, 11.64, 25.91], [-3.33, 9.91, 26.02], [3.45, 3.46, 28.31], [-0.45, 12.2, 29.41], [4.99, 8.32, 7.22], [3.33, 6.65, 7.21], [3.32, 6.65, 9.54], [4.99, 8.32, 9.55], [4.99, 8.32, 11.88], [3.33, 6.65, 11.88], [3.33, 6.65, 14.24], [4.99, 8.32, 14.24], [4.99, 8.32, 16.59], [3.33, 6.65, 16.59], [3.33, 6.65, 18.94], [4.99, 8.32, 18.94], [4.99, 8.32, 21.29], [3.33, 6.65, 21.29], [3.33, 6.65, 23.65], [4.99, 8.32, 23.65], [4.93, 8.29, 25.9], [3.29, 6.56, 26.08], [3.99, 6.17, 28.46], [4.94, 8.19, 28.14], [1.75, 10.21, 40.55], [0.42, 12.87, 40.79], [0.42, 12.87, 37.76], [1.75, 10.21, 37.76], [1.76, 10.21, 34.83], [0.43, 12.86, 34.73], [-5.91, 6.06, 31.25], [1.66, 10.02, 32.01], [-0.91, 2.22, 40.55], [-2.24, 4.88, 40.79], [-2.24, 4.89, 37.76], [-0.91, 2.22, 37.76], [-0.89, 2.24, 34.76], [-2.25, 4.88, 34.79], [-2.0, 5.12, 30.61], [-0.87, 2.19, 31.84], [0.42, 6.22, 40.55], [-0.91, 8.88, 40.79], [-0.91, 8.88, 37.76], [0.42, 6.22, 37.76], [0.4, 6.22, 34.89], [-0.92, 8.89, 34.77], [-1.0, 8.81, 31.34], [0.47, 6.37, 32.17], [4.41, 4.89, 40.55], [3.08, 7.55, 40.79], [3.08, 7.55, 37.76], [4.41, 4.89, 37.76], [4.41, 4.87, 34.81], [3.11, 7.55, 34.77], [3.11, 7.52, 31.63], [4.32, 4.82, 31.97], [-3.57, 7.55, 40.55], [1.75, 3.55, 40.79], [1.75, 3.56, 37.76], [-3.58, 7.55, 37.76], [-3.58, 7.55, 34.86], [1.73, 3.57, 34.78], [1.65, 3.58, 31.09], [-3.56, 7.81, 32.13]], "relaxed_positions_A": [[-1.66, 4.99, 7.22], [3.33, 9.98, 7.21], [3.32, 9.98, 9.54], [-1.67, 4.99, 9.55], [-1.66, 4.99, 11.88], [-3.33, 3.33, 11.88], [-3.33, 3.33, 14.24], [-1.66, 4.99, 14.24], [-1.66, 4.99, 16.59], [-3.33, 3.33, 16.59], [-3.33, 3.33, 18.94], [-1.66, 4.99, 18.94], [-1.66, 4.99, 21.29], [-3.33, 3.33, 21.29], [-3.33, 3.33, 23.65], [-1.66, 4.99, 23.65], [-1.71, 4.98, 26.24], [3.23, 9.93, 26.01], [3.11, 9.43, 28.35], [-2.07, 4.4, 28.51], [-1.66, 8.32, 7.22], [-3.33, 6.65, 7.21], [-3.33, 6.65, 9.54], [-1.67, 8.32, 9.55], [-1.66, 8.32, 11.88], [-3.33, 6.65, 11.88], [-3.33, 6.65, 14.24], [-1.66, 8.32, 14.24], [-1.66, 8.32, 16.59], [-3.33, 6.65, 16.59], [-3.33, 6.65, 18.94], [-1.66, 8.32, 18.94], [-1.66, 8.32, 21.29], [-3.33, 6.65, 21.29], [-3.33, 6.65, 23.65], [-1.66, 8.32, 23.65], [-1.63, 8.27, 25.99], [-3.28, 6.64, 26.05], [-3.36, 7.44, 28.6], [-1.28, 7.33, 29.84], [-4.99, 8.32, 7.22], [-0.0, 13.31, 7.21], [6.65, 6.65, 9.54], [1.66, 1.66, 9.55], [1.66, 1.66, 11.88], [0.0, 0.0, 11.88], [0.0, 0.0, 14.24], [1.66, 1.66, 14.24], [1.66, 1.66, 16.59], [0.0, 0.0, 16.59], [0.0, 0.0, 18.94], [1.66, 1.66, 18.94], [1.66, 1.66, 21.29], [0.0, 0.0, 21.29], [0.0, 0.0, 23.65], [1.66, 1.66, 23.65], [1.75, 1.69, 25.93], [-6.58, 6.56, 25.97], [0.35, 0.35, 28.11], [0.99, 1.71, 29.88], [1.66, 4.99, 7.22], [-0.0, 3.33, 7.21], [-0.0, 3.33, 9.54], [1.66, 4.99, 9.55], [1.66, 4.99, 11.88], [0.0, 3.33, 11.88], [0.0, 3.33, 14.24], [1.66, 4.99, 14.24], [1.66, 4.99, 16.59], [0.0, 3.33, 16.59], [0.0, 3.33, 18.94], [1.66, 4.99, 18.94], [1.66, 4.99, 21.29], [0.0, 3.33, 21.29], [0.0, 3.33, 23.65], [1.66, 4.99, 23.65], [1.65, 5.01, 25.96], [0.07, 3.37, 26.12], [-0.2, 3.16, 28.38], [0.52, 4.74, 29.72], [1.66, 8.32, 7.22], [-0.0, 6.65, 7.21], [-0.0, 6.65, 9.54], [1.66, 8.32, 9.55], [1.66, 8.32, 11.88], [0.0, 6.65, 11.88], [0.0, 6.65, 14.24], [1.66, 8.32, 14.24], [1.66, 8.32, 16.59], [0.0, 6.65, 16.59], [0.0, 6.65, 18.94], [1.66, 8.32, 18.94], [1.66, 8.32, 21.29], [0.0, 6.65, 21.29], [0.0, 6.65, 23.65], [1.66, 8.32, 23.65], [1.61, 8.29, 25.95], [0.03, 6.67, 26.5], [0.57, 6.73, 28.7], [2.52, 7.46, 29.62], [1.66, 11.64, 7.22], [-0.0, 9.98, 7.21], [-0.0, 9.98, 9.54], [1.66, 11.64, 9.55], [1.66, 11.65, 11.88], [0.0, 9.98, 11.88], [0.0, 9.98, 14.24], [1.66, 11.65, 14.24], [1.66, 11.65, 16.59], [0.0, 9.98, 16.59], [0.0, 9.98, 18.94], [1.66, 11.65, 18.94], [1.66, 11.65, 21.29], [0.0, 9.98, 21.29], [0.0, 9.98, 23.65], [1.66, 11.65, 23.65], [-4.92, 4.97, 25.92], [-0.07, 9.99, 26.06], [0.4, 10.24, 28.43], [-4.1, 5.83, 29.9], [-1.66, 11.64, 7.22], [-3.33, 9.98, 7.21], [3.32, 3.33, 9.54], [4.99, 4.99, 9.55], [-1.66, 11.65, 11.88], [3.33, 3.33, 11.88], [3.33, 3.33, 14.24], [-1.66, 11.65, 14.24], [-1.66, 11.65, 16.59], [3.33, 3.33, 16.59], [3.33, 3.33, 18.94], [-1.66, 11.65, 18.94], [-1.66, 11.65, 21.29], [3.33, 3.33, 21.29], [3.33, 3.33, 23.65], [-1.66, 11.65, 23.65], [-1.67, 11.66, 25.92], [-3.31, 10.0, 25.92], [3.56, 3.46, 28.24], [-0.42, 12.08, 29.38], [4.99, 8.32, 7.22], [3.33, 6.65, 7.21], [3.32, 6.65, 9.54], [4.99, 8.32, 9.55], [4.99, 8.32, 11.88], [3.33, 6.65, 11.88], [3.33, 6.65, 14.24], [4.99, 8.32, 14.24], [4.99, 8.32, 16.59], [3.33, 6.65, 16.59], [3.33, 6.65, 18.94], [4.99, 8.32, 18.94], [4.99, 8.32, 21.29], [3.33, 6.65, 21.29], [3.33, 6.65, 23.65], [4.99, 8.32, 23.65], [4.95, 8.3, 25.9], [3.24, 6.63, 25.98], [3.96, 6.15, 28.47], [4.98, 8.1, 28.1], [1.73, 10.27, 40.69], [0.4, 12.93, 40.93], [0.4, 12.94, 37.91], [1.73, 10.27, 37.9], [1.74, 10.28, 34.91], [0.4, 12.93, 34.91], [-5.91, 6.3, 31.13], [1.67, 10.14, 32.11], [-0.93, 2.29, 40.69], [-2.26, 4.95, 40.93], [-2.26, 4.95, 37.91], [-0.93, 2.29, 37.9], [-0.93, 2.31, 34.91], [-2.27, 4.95, 34.99], [-2.04, 5.18, 30.61], [-1.1, 2.4, 32.14], [0.4, 6.28, 40.69], [-0.93, 8.94, 40.93], [-0.93, 8.94, 37.91], [0.4, 6.28, 37.9], [0.38, 6.27, 35.0], [-0.92, 8.96, 34.94], [-0.97, 8.85, 31.4], [0.46, 6.39, 32.3], [4.39, 4.95, 40.69], [3.06, 7.61, 40.93], [3.06, 7.61, 37.91], [4.39, 4.95, 37.9], [4.39, 4.93, 34.9], [3.07, 7.61, 34.94], [3.05, 7.58, 31.7], [4.3, 4.9, 32.1], [-3.59, 7.61, 40.69], [1.73, 3.61, 40.93], [1.73, 3.62, 37.91], [-3.59, 7.61, 37.9], [-3.58, 7.61, 34.98], [1.72, 3.62, 34.94], [1.56, 3.51, 31.2], [-3.45, 7.77, 32.28]], "largest_force_eV_per_A": 0.026}, "notes_on_the_results": {"known_limit": "Against measurements of liquid metals on crystals with a gap, this method's works of separation did worse than predicting no change. They are those of ideal, clean faces, and can be many times the measured ones, above all on diamond, SiC and nitrides. Our DFT code often warns that a k-mesh, which is shifted off Γ, lacks the crystal's symmetry. For 107 bulk crystals with that warning, the HSE06 gaps were within 0.1 eV of VASP's. Its effect on the slabs is untested. ", "warnings": ["r²SCAN all but closes CdO's gap, so its edges are less sure.", "The Fermi level has reached r²SCAN's own conduction band, whose carriers hold it back, so the barriers are less sure. The edges are read just behind the relaxed atoms.", "A negative barrier's size isn't reliable, since the edges were corrected after the charge had settled, and the k-mesh misses the band's extremum. It means that there is little or no barrier, and that the other is about the gap.", "The joined cell has rearranged, moving an atom of O in CdO by 2.0 Å and an atom of La in LaS by 1.5 Å, and another search could end elsewhere.", "The crystals have begun to react or mix, and the values include that. These atoms have lost at least half of their shortest bonds to their own crystal, and are bonded to the other: 3 O of CdO (from Cd to La) and 2 Cd of CdO (from O to La)."]}, "run_times": ["structure search with the learned potential PET-MAD and D3 (200 atoms): 313 s on 16 vCPUs (AMD EPYC).", "r²SCAN+rVV10 potentials and edges of a bulk crystal in our DFT code (2 atoms): 6 s on 16 vCPUs (AMD EPYC).", "HSE06 band edges of a bulk crystal in our DFT code (2 atoms): 5 s on 16 vCPUs (AMD EPYC).", "r²SCAN+rVV10 relaxation of a slab in our DFT code, 3 runs (40 to 200 atoms): 49 to 1,338 s each on 16 vCPUs (Intel Xeon).", "r²SCAN+rVV10 single point of a slab in our DFT code (200 atoms): 341 s on 60 vCPUs (AMD EPYC).", "r²SCAN+rVV10 single point of a slab in our DFT code, 2 runs (40 to 160 atoms): 46 to 413 s each on 16 vCPUs (Intel Xeon)."]}